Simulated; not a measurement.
{"formula": "Sc5GeO5", "space_group": "C2/m", "property": "Bader charges", "method": {"name": "r²SCAN, with Bader's analysis of the density", "program": "our DFT code", "known_error": "In our tests on over 100 crystals, our DFT code's and VASP's mean charges of an element differed by 0.01 e in the median, and by about 0.3 e at most, in perchlorates, where our DFT code's match a calculation with all the electrons."}, "notes": ["Sites are numbered by element in the order of the structure's list, and are given only where an element's atoms differ by 0.05 e or more.", "A Bader charge is not an oxidation state: in a salt it's usually smaller, and in an alloy it also counts how the atoms share the space.", "Our own script averages the atoms' charges, and gives any maximum of the density on a bond between two like atoms of a non-metal or metalloid to those atoms.", "Electrons between the atoms, as in an electride, count as an atom's unless the density has a maximum there."], "caution": "The crystal's structure or ground state is in some doubt; see the notes after the results.", "values": {"mean_charges_e": {"Sc": 1.82, "Ge": -1.94, "O": -1.43}, "charges_of_unlike_sites_e": {"Sc1": 1.71, "Sc2": 1.79, "Sc3": 1.91, "O1": -1.34, "O2": -1.45, "O3": -1.47}, "mean_basin_volumes_Å3": {"Sc": 10.2, "Ge": 26.8, "O": 16.3}}, "structure": {"cell": {"a": 11.037, "b": 4.78, "c": 6.783, "beta": 117.21}, "sites": [["Sc", "2a", 0, 0, 0], ["Sc", "4i", 0.2736, 0, 0.6627], ["Sc", "4i", 0.3517, 0, 0.2007], ["Ge", "2b", 0, 0.5, 0], ["O", "2d", 0, 0.5, 0.5], ["O", "4i", 0.1698, 0, 0.8443], ["O", "4i", 0.2028, 0, 0.3207]], "relaxed_in": "r²SCAN", "starting_structure": "a guess, made by putting other elements into a known structure and scaling its cell"}, "ground_state": {"method": "r²SCAN", "program": "our DFT code", "energy_above_hull_meV_per_atom": 437, "magnetic_order": "none"}, "notes_on_the_results": {"notes": ["The remaining notes are on the crystal's structure and ground state.", "The crystal's relaxation moved far from the starting structure."]}, "run_times": {"this_property": ["Our DFT code, r²SCAN single point with Bader charges (11 atoms, 576 k-points): 12 s on 16 vCPUs (AMD EPYC)."]}}